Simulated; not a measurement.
{"material": "Pnma CoB(210) on I-42d CuInS₂(110)", "family": "metals on semiconductors and insulators", "design": {"substrate": "CuInS2", "film": "CoB", "fit": 1}, "method": "One abrupt interface between two stoichiometric slabs in vacuum, at 0 K, with the film strained to the substrate. Indices are on the axes of each space group's standard setting. Each crystal was relaxed beforehand in r²SCAN+rVV10 in VASP. The learned potential PET-MAD ranked its faces and endings, and with D3 chose the arrangement, and but for magnetic metals and some other magnets set the film's thinning and inner displacements and each slab's far face, which DFT holds as they are. r²SCAN+rVV10 in our DFT code (PAW, 480 eV, dipole correction) relaxed up to 6 Å on each side of the interface, and the same atoms of each slab alone, for up to three pairs of endings. The values are those of the pair with the highest work of separation less the cost of its two cuts, which is the potential's less what the bare slabs gain in DFT. Band edges are those of the unstrained bulk crystals in HSE06, plus any spin–orbit shift from r²SCAN in VASP, lined up by the atoms' potentials in each slab's middle, and followed to the interface along any field there.", "check_against_measurements": {"summary": "The barriers were compared with published measurements on 249 pairs, whatever face was measured and with a pair's two barriers related by its measured gap, and were 0.45 eV off for electrons and 0.53 for holes (root mean square), with the largest misses on wide gaps. Their differences between two substrates under one metal beat predicting none, though for electrons only narrowly without the gaps of over 5 eV, but those between two metals on one substrate didn't: they were 0.44 eV off against 0.38, though 70% of those measured at 0.2 eV or more had the right sign. The works were compared with those of 62 pairs, mostly from liquid drops on ceramics or glass and then raised by 28% (the median by which the solid metals' calculated surface energies exceed their liquids' measured surface tensions), and were 0.76 J/m² too high on average, most of all on nitrides, SiC and diamond, and their differences were worse than predicting none (1.04 against 0.54 J/m²). The dipole is unchecked. Where two metals' barriers were calculated to differ by 0.65 eV or more, the measured difference was typically a third of that, so a ranking of metals is the calculation's, and may not hold in real contacts. The 25 electron barriers that were calculated at 0.6 eV or less, with 1.5 eV or more for holes, were 0.5 eV too low on average. About a fifth of the library was added after this comparison: most of its magnets, ordered alloys and semimetals, every crystal of over 24 atoms, and those with Pr, Nd or a noble gas. Eleven electron barriers with those metals, seven of them Cr's, were then 0.77 eV off, or 0.43 without Cr on BN, which was 2.2 eV too low. Three more were stopped unfinished.", "properties": {"electron barrier": {"bar": "missed, with an error in a change of substrate of 0.63 eV, against a bar of 0.40 and 1.31 for predicting no change", "least_change_taken_as_resolved": "0.65 eV"}, "hole barrier": {"bar": "missed, with an error in a change of substrate of 0.80 eV, against a bar of 0.40 and 1.71 for predicting no change", "least_change_taken_as_resolved": "0.8 eV"}}, "failed": {"a barrier's change between two metals on one substrate": "an error of 0.44 eV, against a bar of 0.40 and 0.38 for predicting no change", "work of separation": "an error in a change of 1.04 J/m², against a bar of 0.45 and 0.54 for predicting no change"}}, "known_limit": "Against measurements of liquid metals on crystals with a gap, this method's works of separation did worse than predicting no change. They are those of ideal, clean faces, and can be many times the measured ones, above all on diamond, SiC and nitrides. Our DFT code often warns that a k-mesh, which is shifted off Γ, lacks the crystal's symmetry. For 107 bulk crystals with that warning, the HSE06 gaps were within 0.1 eV of VASP's. Its effect on the slabs is untested.", "warnings": ["Nothing tests how far the two crystals would react in time, or whether this interface could be grown. Other faces, endings or oxygen contents can give very different values."], "substrate": {"formula": "CuInS2", "space_group": "I-42d", "lattice_lengths_A": [5.497, 5.497, 11.102], "face": "(110)", "cells_in_the_ending": 1, "outer_planes_before_relaxing": "CuInS₂, CuInS₂ at 2.1 Å", "on_the_relaxed_bare_face": "each element's outermost atom lies at a depth of 0.0 Å for S, 0.7 Å for In and 0.8 Å for Cu", "hse06_gap_eV": 1.19, "r2scan_rvv10_gap_without_spin_orbit_coupling_eV": 0.36, "spin_orbit_coupling_included": true, "bare_ionisation_energy_eV": 5.82, "bare_electron_affinity_eV": 4.64}, "film": {"formula": "CoB", "space_group": "Pnma", "lattice_lengths_A": [5.106, 3.041, 3.88], "face": "(210)", "cells_in_the_ending": 1, "outer_planes_before_relaxing": "Co₂B₂, Co₂B₂ at 0.6 Å, Co₂B₂ at 2.0 Å, Co₂B₂ at 2.6 Å", "on_the_relaxed_bare_face": "each element's outermost atom lies at a depth of 0.0 Å for B and 0.2 Å for Co", "note": "The lattice lengths are the unstrained crystal's, and the bare levels the strained film's.", "bare_work_function_eV": 5.36}, "fit": "3 cells of CoB(210) on 2 of CuInS₂(110), with [1-20] along [1-10], in 86.3 Å² and 240 atoms; the film is strained by −2.1% and −4.6% in the plane and +3.3% along its normal", "values": {"electron_barrier_eV": 0.29, "hole_barrier_eV": 0.9, "work_of_separation_J_per_m2": 1.46, "shortest_distance_across_A": 2.01, "interface_dipole_eV": 0.43}, "standard_errors": {}, "definitions": {"electron_barrier_eV": "The substrate's conduction edge less the Fermi level.", "hole_barrier_eV": "The Fermi level less the substrate's valence edge.", "work_of_separation_J_per_m2": "The energy to part the interface into two relaxed slabs, with the film still strained.", "shortest_distance_across_A": "The shortest distance between an atom of the substrate and one of the film.", "interface_dipole_eV": "How far joining raises the film's levels against the substrate's, from where a common vacuum level puts them."}, "search": ["the learned potential PET-MAD, with D3's dispersion, relaxed 32 placings, and has a work of separation of 1.50 J/m² for this one", "CuInS₂ ends, before relaxing and in one cell of its face, in CuInS₂, CuInS₂ at 2.1 Å", "CoB ends, before relaxing and in one cell of its face, in Co₂B₂, Co₂B₂ at 0.6 Å, Co₂B₂ at 2.0 Å, Co₂B₂ at 2.6 Å"], "other_endings": [], "bonding": "shortest distance across 2.01 Å (B–S, the film's atom first); contacts within 1.17 times their covalent radii and 0.7 Å of both atoms' shortest: B–S 1.2 per nm² at 2.01 Å, B–Cu 2.3 per nm² at 2.09–2.10 Å, Co–S 4.6 per nm² at 2.24–2.33 Å, Co–Cu 3.5 per nm² at 2.46–2.58 Å, Co–In 4.6 per nm² at 2.52–3.05 Å, B–In 1.2 per nm² at 2.53 Å", "structure": {"cell_A": [[4.459, 6.368, 0.0], [-9.094, 6.368, 0.0], [0.0, 0.0, 48.0]], "symbols": "S Cu In S S Cu In S S Cu In S S Cu In S S Cu In S S Cu In S S Cu In S S Cu In S S Cu In S S Cu In S S Cu In S S Cu In S S Cu In S S Cu In S S Cu In S S Cu In S S Cu In S S Cu In S S Cu In S S Cu In S S Cu In S S Cu In S S Cu In S S Cu In S B B Co Co Co Co B B B B Co Co Co Co B B B B Co Co Co Co B B B B Co Co Co Co B B B B Co Co Co Co B B B B Co Co Co Co B B B B Co Co Co Co B B B B Co Co Co Co B B B B Co Co Co Co B B B B Co Co Co Co B B B B Co Co Co Co B B B B Co Co Co Co B B B B Co Co Co Co B B B B Co Co Co Co B B B B Co Co Co Co B B B B Co Co Co Co B B B B Co Co Co Co B B B B Co Co Co Co B B", "substrate_atoms": 96, "positions_from_the_learned_potential_A": [[-3.39, 7.21, 7.04], [-0.85, 2.98, 7.71], [1.35, 6.0, 7.65], [1.05, 3.77, 6.91], [-4.75, 10.28, 8.98], [2.06, 3.31, 8.9], [-2.25, 6.4, 9.06], [-6.77, 7.34, 9.2], [1.14, 4.06, 10.89], [-5.69, 6.37, 11.0], [-1.18, 3.18, 11.0], [-3.5, 7.07, 11.12], [-6.91, 7.07, 12.84], [0.0, 0.0, 12.95], [2.23, 3.18, 12.95], [-4.55, 10.44, 13.06], [-3.39, 7.26, 14.78], [-1.16, 3.18, 14.89], [-5.71, 6.37, 14.89], [1.03, 3.89, 15.0], [-4.68, 10.26, 16.72], [-6.86, 9.55, 16.84], [0.0, 0.0, 16.84], [-6.78, 7.26, 16.95], [1.16, 4.07, 18.67], [-5.71, 6.37, 18.78], [-1.16, 3.18, 18.78], [-3.52, 7.07, 18.89], [-6.91, 7.07, 20.61], [0.0, 0.0, 20.72], [-6.86, 9.55, 20.72], [-4.55, 10.44, 20.83], [-3.39, 7.26, 22.55], [-1.16, 3.18, 22.67], [-5.71, 6.37, 22.67], [1.03, 3.89, 22.78], [-4.63, 10.21, 24.5], [-6.77, 9.4, 24.48], [-9.0, 6.32, 24.55], [-6.68, 7.15, 24.82], [1.11, 4.12, 26.08], [-5.72, 6.44, 27.0], [-1.14, 3.19, 26.31], [-3.47, 7.08, 26.86], [-6.97, 7.71, 28.44], [-0.02, 0.22, 28.45], [1.69, 3.97, 28.46], [-4.88, 10.69, 28.33], [-1.08, 0.84, 7.04], [-3.17, 9.35, 7.71], [-5.43, 6.0, 7.65], [-1.27, 10.14, 6.91], [-2.43, 3.92, 8.98], [-4.72, 3.31, 8.9], [-9.03, 6.4, 9.06], [0.01, 7.34, 9.2], [-5.64, 4.06, 10.89], [1.09, 6.37, 11.0], [-3.5, 9.55, 11.0], [3.27, 7.07, 11.12], [-0.13, 7.07, 12.84], [-2.32, 6.37, 12.95], [-4.55, 3.18, 12.95], [-2.23, 4.07, 13.06], [-1.07, 0.89, 14.78], [-3.48, 9.55, 14.89], [1.07, 6.37, 14.89], [-1.29, 10.26, 15.0], [-2.36, 3.89, 16.72], [-0.09, 9.55, 16.84], [-2.32, 6.37, 16.84], [-0.0, 7.26, 16.95], [-5.62, 4.07, 18.67], [1.07, 6.37, 18.78], [-3.48, 9.55, 18.78], [3.26, 7.07, 18.89], [-0.13, 7.07, 20.61], [-2.32, 6.37, 20.72], [-0.09, 9.55, 20.72], [-2.23, 4.07, 20.83], [-1.07, 0.89, 22.55], [-3.48, 9.55, 22.67], [1.07, 6.37, 22.67], [-1.29, 10.26, 22.78], [-2.47, 3.97, 24.4], [-4.65, 3.3, 24.71], [-2.39, 6.44, 24.69], [-0.07, 7.36, 24.65], [-5.69, 4.15, 26.57], [1.15, 6.4, 26.3], [-3.51, 9.55, 26.64], [3.31, 7.11, 26.53], [0.17, 6.8, 28.27], [-2.06, 6.29, 28.62], [-0.17, 9.33, 28.51], [-2.29, 3.97, 28.31], [-0.69, 8.19, 41.09], [-2.22, 4.51, 41.08], [-3.37, 2.85, 40.86], [-1.85, 6.54, 40.86], [-2.47, 8.91, 40.5], [-3.96, 5.21, 40.5], [-0.7, 9.88, 40.52], [-3.66, 7.2, 40.52], [-3.89, 3.69, 39.13], [-0.89, 6.34, 39.13], [-2.06, 4.67, 38.96], [-0.59, 8.39, 38.96], [-5.67, 4.37, 38.51], [-2.68, 7.02, 38.5], [-3.87, 5.33, 38.39], [-2.39, 9.04, 38.39], [-2.6, 5.54, 37.11], [0.4, 8.18, 37.11], [-0.77, 6.49, 36.96], [-3.79, 3.86, 36.96], [-4.4, 6.21, 36.53], [-1.37, 8.85, 36.53], [-2.57, 7.16, 36.37], [-5.57, 4.51, 36.37], [-1.3, 7.4, 35.11], [-2.75, 3.67, 35.11], [0.53, 8.34, 34.94], [-2.49, 5.7, 34.95], [-3.1, 8.07, 34.5], [-4.53, 4.34, 34.52], [-1.27, 9.02, 34.38], [-4.26, 6.38, 34.37], [-0.01, 9.23, 33.12], [-1.47, 5.5, 33.1], [-2.65, 3.8, 32.93], [-1.19, 7.53, 32.98], [-1.81, 9.88, 32.52], [-3.26, 6.17, 32.53], [-4.45, 4.5, 32.37], [-2.97, 8.21, 32.34], [-3.18, 4.68, 31.06], [-0.19, 7.33, 31.1], [-1.37, 5.64, 31.0], [0.09, 9.33, 31.03], [-4.98, 5.31, 30.6], [-2.0, 8.0, 30.58], [-3.21, 6.34, 30.37], [-1.68, 10.03, 30.4], [-3.72, 10.31, 41.09], [-5.25, 6.63, 41.08], [-6.4, 4.98, 40.86], [-4.89, 8.66, 40.86], [-5.5, 11.03, 40.5], [-6.99, 7.33, 40.5], [-3.73, 12.0, 40.52], [-6.69, 9.32, 40.52], [-6.92, 5.81, 39.13], [-3.92, 8.46, 39.13], [-5.09, 6.8, 38.96], [-3.62, 10.51, 38.96], [-8.7, 6.49, 38.51], [-5.71, 9.14, 38.5], [-6.9, 7.46, 38.39], [-5.42, 11.17, 38.39], [-5.63, 7.66, 37.11], [-2.63, 10.31, 37.11], [-3.8, 8.61, 36.96], [-6.82, 5.98, 36.96], [-7.43, 8.34, 36.53], [-4.41, 10.97, 36.53], [-5.6, 9.28, 36.37], [-8.61, 6.64, 36.37], [-4.33, 9.52, 35.11], [-5.78, 5.8, 35.11], [-2.5, 10.46, 34.94], [-5.52, 7.83, 34.95], [-6.13, 10.2, 34.49], [-7.58, 6.46, 34.51], [-4.31, 11.14, 34.35], [-7.3, 8.49, 34.35], [-3.05, 11.34, 33.09], [-4.52, 7.64, 33.08], [-5.69, 5.95, 32.99], [-4.24, 9.66, 32.91], [-4.86, 12.01, 32.51], [-6.31, 8.3, 32.49], [-7.48, 6.62, 32.36], [-6.02, 10.33, 32.31], [-6.2, 6.78, 31.08], [-3.24, 9.45, 30.96], [-4.43, 7.74, 30.97], [-2.95, 11.46, 31.02], [-7.99, 7.45, 30.5], [-5.02, 10.1, 30.47], [-6.18, 8.38, 30.17], [-4.71, 12.16, 30.4], [2.34, 6.06, 41.09], [0.81, 2.39, 41.08], [-0.34, 0.73, 40.86], [1.18, 4.42, 40.86], [0.56, 6.79, 40.5], [-0.93, 3.08, 40.5], [2.33, 7.76, 40.52], [-0.63, 5.08, 40.52], [-0.86, 1.57, 39.13], [2.14, 4.22, 39.13], [0.97, 2.55, 38.96], [2.44, 6.27, 38.96], [-2.64, 2.25, 38.51], [0.36, 4.9, 38.5], [-0.83, 3.21, 38.39], [0.65, 6.92, 38.39], [0.43, 3.41, 37.11], [3.43, 6.06, 37.11], [2.26, 4.37, 36.96], [-0.75, 1.73, 36.96], [-1.37, 4.09, 36.53], [1.66, 6.73, 36.53], [0.46, 5.04, 36.37], [-2.54, 2.39, 36.37], [1.73, 5.27, 35.11], [0.28, 1.55, 35.11], [3.56, 6.22, 34.94], [0.54, 3.58, 34.95], [-0.06, 5.94, 34.51], [-1.5, 2.21, 34.5], [1.76, 6.89, 34.36], [-1.24, 4.24, 34.36], [3.02, 7.1, 33.08], [1.55, 3.39, 33.09], [0.38, 1.68, 32.93], [1.82, 5.41, 32.9], [1.22, 7.76, 32.53], [-0.23, 4.02, 32.5], [-1.43, 2.36, 32.32], [0.06, 6.06, 32.34], [-0.17, 2.54, 30.98], [2.81, 5.22, 30.99], [1.64, 3.52, 30.93], [3.09, 7.23, 30.94], [-1.94, 3.26, 30.41], [0.99, 5.93, 30.27], [-0.16, 4.21, 30.42], [1.37, 7.94, 30.44]], "relaxed_positions_A": [[-3.39, 7.21, 7.04], [-0.85, 2.98, 7.71], [1.35, 6.0, 7.65], [1.05, 3.77, 6.91], [-4.75, 10.28, 8.98], [2.06, 3.31, 8.9], [-2.25, 6.4, 9.06], [-6.77, 7.34, 9.2], [1.14, 4.06, 10.89], [-5.69, 6.37, 11.0], [-1.18, 3.18, 11.0], [-3.5, 7.07, 11.12], [-6.91, 7.07, 12.84], [0.0, 0.0, 12.95], [2.23, 3.18, 12.95], [-4.55, 10.44, 13.06], [-3.39, 7.26, 14.78], [-1.16, 3.18, 14.89], [-5.71, 6.37, 14.89], [1.03, 3.89, 15.0], [-4.68, 10.26, 16.72], [-6.86, 9.55, 16.84], [0.0, 0.0, 16.84], [-6.78, 7.26, 16.95], [1.16, 4.07, 18.67], [-5.71, 6.37, 18.78], [-1.16, 3.18, 18.78], [-3.52, 7.07, 18.89], [-6.91, 7.07, 20.61], [0.0, 0.0, 20.72], [-6.86, 9.55, 20.72], [-4.55, 10.44, 20.83], [-3.39, 7.26, 22.55], [-1.16, 3.18, 22.67], [-5.71, 6.37, 22.67], [1.03, 3.89, 22.78], [-4.64, 10.21, 24.5], [-6.78, 9.42, 24.5], [-9.02, 6.32, 24.56], [-6.7, 7.17, 24.81], [1.11, 4.12, 26.1], [-5.75, 6.44, 26.9], [-1.15, 3.19, 26.33], [-3.49, 7.05, 26.84], [-6.92, 7.72, 28.45], [0.03, 0.24, 28.45], [1.74, 3.98, 28.47], [-4.84, 10.7, 28.33], [-1.08, 0.84, 7.04], [-3.17, 9.35, 7.71], [-5.43, 6.0, 7.65], [-1.27, 10.14, 6.91], [-2.43, 3.92, 8.98], [-4.72, 3.31, 8.9], [-9.03, 6.4, 9.06], [0.01, 7.34, 9.2], [-5.64, 4.06, 10.89], [1.09, 6.37, 11.0], [-3.5, 9.55, 11.0], [3.27, 7.07, 11.12], [-0.13, 7.07, 12.84], [-2.32, 6.37, 12.95], [-4.55, 3.18, 12.95], [-2.23, 4.07, 13.06], [-1.07, 0.89, 14.78], [-3.48, 9.55, 14.89], [1.07, 6.37, 14.89], [-1.29, 10.26, 15.0], [-2.36, 3.89, 16.72], [-0.09, 9.55, 16.84], [-2.32, 6.37, 16.84], [-0.0, 7.26, 16.95], [-5.62, 4.07, 18.67], [1.07, 6.37, 18.78], [-3.48, 9.55, 18.78], [3.26, 7.07, 18.89], [-0.13, 7.07, 20.61], [-2.32, 6.37, 20.72], [-0.09, 9.55, 20.72], [-2.23, 4.07, 20.83], [-1.07, 0.89, 22.55], [-3.48, 9.55, 22.67], [1.07, 6.37, 22.67], [-1.29, 10.26, 22.78], [-2.46, 3.95, 24.4], [-4.64, 3.3, 24.7], [-2.38, 6.42, 24.67], [-0.07, 7.37, 24.65], [-5.68, 4.13, 26.56], [1.15, 6.41, 26.27], [-3.5, 9.52, 26.62], [3.31, 7.11, 26.56], [0.17, 6.77, 28.27], [-2.07, 6.36, 28.63], [-0.17, 9.32, 28.52], [-2.29, 4.0, 28.32], [-0.71, 8.16, 41.13], [-2.24, 4.49, 41.13], [-3.39, 2.83, 40.91], [-1.87, 6.51, 40.91], [-2.49, 8.88, 40.55], [-3.98, 5.18, 40.55], [-0.72, 9.85, 40.57], [-3.68, 7.18, 40.57], [-3.91, 3.67, 39.17], [-0.91, 6.31, 39.17], [-2.08, 4.65, 39.01], [-0.61, 8.37, 39.01], [-5.69, 4.34, 38.55], [-2.7, 6.99, 38.55], [-3.88, 5.31, 38.44], [-2.4, 9.02, 38.44], [-2.62, 5.51, 37.16], [0.38, 8.16, 37.16], [-0.79, 6.47, 37.01], [-3.81, 3.83, 37.01], [-4.42, 6.19, 36.58], [-1.39, 8.82, 36.57], [-2.59, 7.14, 36.42], [-5.59, 4.49, 36.41], [-1.32, 7.37, 35.15], [-2.77, 3.65, 35.15], [0.51, 8.32, 34.99], [-2.51, 5.68, 34.99], [-3.12, 8.05, 34.54], [-4.55, 4.32, 34.56], [-1.3, 9.0, 34.41], [-4.28, 6.35, 34.4], [-0.0, 9.21, 33.16], [-1.5, 5.5, 33.13], [-2.67, 3.8, 32.95], [-1.2, 7.52, 33.02], [-1.8, 9.85, 32.53], [-3.29, 6.17, 32.55], [-4.46, 4.49, 32.4], [-2.98, 8.19, 32.36], [-3.16, 4.68, 31.07], [-0.18, 7.33, 31.11], [-1.37, 5.65, 31.01], [0.11, 9.34, 31.03], [-4.96, 5.33, 30.66], [-1.98, 8.02, 30.6], [-3.21, 6.35, 30.39], [-1.66, 10.04, 30.43], [-3.74, 10.28, 41.13], [-5.27, 6.61, 41.13], [-6.42, 4.95, 40.91], [-4.91, 8.64, 40.91], [-5.52, 11.01, 40.55], [-7.01, 7.3, 40.55], [-3.75, 11.98, 40.57], [-6.71, 9.3, 40.57], [-6.94, 5.79, 39.17], [-3.94, 8.44, 39.17], [-5.11, 6.77, 39.01], [-3.64, 10.49, 39.01], [-8.72, 6.47, 38.55], [-5.73, 9.12, 38.55], [-6.92, 7.43, 38.44], [-5.44, 11.14, 38.44], [-5.65, 7.63, 37.16], [-2.65, 10.28, 37.16], [-3.82, 8.59, 37.01], [-6.84, 5.95, 37.01], [-7.45, 8.31, 36.58], [-4.42, 10.95, 36.57], [-5.62, 9.26, 36.42], [-8.62, 6.61, 36.41], [-4.35, 9.49, 35.15], [-5.8, 5.77, 35.15], [-2.52, 10.44, 34.99], [-5.54, 7.8, 34.99], [-6.14, 10.16, 34.53], [-7.6, 6.44, 34.55], [-4.33, 11.11, 34.38], [-7.32, 8.47, 34.37], [-3.04, 11.32, 33.12], [-4.53, 7.64, 33.11], [-5.71, 5.94, 33.02], [-4.24, 9.64, 32.93], [-4.84, 12.0, 32.53], [-6.33, 8.3, 32.52], [-7.49, 6.61, 32.38], [-6.02, 10.33, 32.34], [-6.2, 6.79, 31.1], [-3.24, 9.46, 30.97], [-4.43, 7.76, 30.98], [-2.94, 11.47, 31.03], [-7.99, 7.45, 30.5], [-5.0, 10.13, 30.49], [-6.19, 8.39, 30.19], [-4.71, 12.16, 30.39], [2.32, 6.04, 41.13], [0.79, 2.36, 41.13], [-0.36, 0.71, 40.91], [1.16, 4.39, 40.91], [0.54, 6.76, 40.55], [-0.95, 3.06, 40.55], [2.31, 7.73, 40.57], [-0.64, 5.05, 40.57], [-0.87, 1.54, 39.17], [2.12, 4.19, 39.17], [0.95, 2.53, 39.01], [2.42, 6.24, 39.01], [-2.66, 2.22, 38.55], [0.34, 4.87, 38.55], [-0.85, 3.19, 38.44], [0.63, 6.9, 38.44], [0.41, 3.39, 37.16], [3.41, 6.04, 37.16], [2.24, 4.34, 37.01], [-0.77, 1.71, 37.01], [-1.39, 4.07, 36.58], [1.64, 6.7, 36.57], [0.44, 5.01, 36.42], [-2.56, 2.37, 36.41], [1.71, 5.25, 35.15], [0.26, 1.53, 35.15], [3.54, 6.19, 34.99], [0.52, 3.56, 34.99], [-0.07, 5.91, 34.55], [-1.53, 2.19, 34.54], [1.75, 6.86, 34.39], [-1.26, 4.22, 34.38], [3.03, 7.08, 33.12], [1.53, 3.39, 33.12], [0.35, 1.68, 32.94], [1.83, 5.4, 32.93], [1.22, 7.75, 32.57], [-0.25, 4.04, 32.52], [-1.44, 2.36, 32.34], [0.05, 6.07, 32.38], [-0.16, 2.55, 31.0], [2.81, 5.23, 31.0], [1.65, 3.53, 30.95], [3.11, 7.23, 30.97], [-1.92, 3.28, 30.44], [0.99, 5.92, 30.24], [-0.14, 4.21, 30.44], [1.39, 7.93, 30.47]], "largest_force_eV_per_A": 0.016}, "run_times": ["structure search with the learned potential PET-MAD and D3 (240 atoms): 439 s on 16 vCPUs (Intel Xeon).", "r²SCAN+rVV10 potentials and edges of a bulk crystal in our DFT code (8 atoms): 5 s on 16 vCPUs (AMD EPYC).", "HSE06 band edges of a bulk crystal in our DFT code (8 atoms): 9 s on 16 vCPUs (AMD EPYC).", "r²SCAN+rVV10 relaxation of a slab in our DFT code, 3 runs (96 to 240 atoms): 122 to 679 s each on 16 vCPUs (Intel Xeon).", "r²SCAN+rVV10 single point of a slab in our DFT code (240 atoms): 390 s on 60 vCPUs (AMD EPYC).", "r²SCAN+rVV10 single point of a slab in our DFT code, 2 runs (96 to 144 atoms): 259 to 284 s each on 16 vCPUs (AMD EPYC, Intel Xeon)."]}